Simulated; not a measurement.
{"formula": "VSbF10", "space_group": "P-1", "property": "band gap", "method": {"name": "HSE06, without phonons or spin–orbit coupling, but for the values that name the coupling", "program": "dft", "known_error": "We have no test on such crystals, and in our tests on other compounds of early transition metals HSE06 was usually wider than the measured gap, mostly an edge of absorption, by 0.4 to 1.0 eV."}, "notes": ["The change that spin–orbit coupling makes to the gap is from HSE06 made self-consistent with it.", "Coordinates of k are in the reciprocal axes of the conventional cell."], "caution": "The crystal's structure or ground state is in some doubt; see the notes after the results.", "values": {"band_gap_eV": 4.59, "gap_type": "direct", "valence_top_at": "Γ", "conduction_bottom_at": "Γ", "least_direct_gap_eV": 4.59, "band_gap_with_spin_orbit_eV": 4.59, "least_direct_gap_with_spin_orbit_eV": 4.59}, "structure": {"cell": {"a": 5.493, "b": 7.071, "c": 9.345, "alpha": 84.1, "beta": 73.52, "gamma": 80.49}, "sites": [["V", "2i", 0.1543, 0.3897, 0.2385], ["Sb", "2i", 0.4564, 0.2426, 0.6972], ["F", "2i", -0.0107, 0.2687, 0.162], ["F", "2i", 0.0909, 0.2804, 0.4141], ["F", "2i", 0.1622, 0.5928, 0.1208], ["F", "2i", 0.2202, 0.0709, 0.7391], ["F", "2i", 0.1941, 0.4514, 0.6556], ["F", "2i", 0.276, 0.9357, 0.2644], ["F", "2i", 0.3155, 0.5578, 0.3474], ["F", "2i", 0.3511, 0.3269, 0.892], ["F", "2i", 0.455, 0.2809, 0.1666], ["F", "2i", 0.4407, 0.7886, 0.5079]], "relaxed_in": "r²SCAN+rVV10", "starting_structure": "a guess, made by putting other elements into another crystal's structure, and relaxing or resizing it with learned potentials"}, "ground_state": {"method": "r²SCAN+rVV10", "program": "dft", "energy_above_hull_meV_per_atom": 0, "band_gap_eV": 3.01, "band_gap_with_spin_orbit_eV": 3.01, "magnetic_order": "none"}, "notes_on_the_results": {"notes": ["The valence bands are as high at the zone-boundary point k = (0, 0.5, 0), to within 0.01 eV.", "The remaining notes are on the crystal's structure and ground state.", "The crystal's relaxation moved far from the starting structure."]}, "run_times": {"this_property": ["HSE06 single point with band energies, 2 runs (24 atoms): 21 s (12 k-points, bands at 1 k-point) and 38 s (18 k-points, bands at 9 k-points) on 16 vCPUs (AMD EPYC).", "HSE06+SOC single point with band energies (24 atoms, 12 k-points, bands at 1 k-point): 89 s on 32 vCPUs (AMD EPYC).", "Together these used 63 vCPU-minutes."]}}